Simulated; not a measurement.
{"material": "P4/mmm NbIr(110) on Pa-3 PtP₂(100)", "family": "metals on semiconductors and insulators", "design": {"substrate": "PtP2", "film": "NbIr", "fit": 1}, "method": "One abrupt interface between two stoichiometric slabs in vacuum, at 0 K, with the film strained to the substrate. Indices are on the axes of each space group's standard setting. Each crystal was relaxed beforehand in r²SCAN+rVV10 in VASP. The learned potential PET-MAD ranked its faces and endings, and with D3 chose the arrangement, and but for magnetic metals and some other magnets set the film's thinning and inner displacements and each slab's far face, which DFT holds as they are. r²SCAN+rVV10 in our DFT code (PAW, 480 eV, dipole correction) relaxed up to 6 Å on each side of the interface, and the same atoms of each slab alone, for up to three pairs of endings. The values are those of the pair with the highest work of separation less the cost of its two cuts, which is the potential's less what the bare slabs gain in DFT. Band edges are those of the unstrained bulk crystals in HSE06, plus any spin–orbit shift from r²SCAN in VASP, lined up by the atoms' potentials in each slab's middle, and followed to the interface along any field there.", "check_against_measurements": {"summary": "The barriers were compared with published measurements on 249 pairs, whatever face was measured and with a pair's two barriers related by its measured gap, and were 0.45 eV off for electrons and 0.53 for holes (root mean square), with the largest misses on wide gaps. Their differences between two substrates under one metal beat predicting none, though for electrons only narrowly without the gaps of over 5 eV, but those between two metals on one substrate didn't: they were 0.44 eV off against 0.38, though 70% of those measured at 0.2 eV or more had the right sign. The works were compared with those of 62 pairs, mostly from liquid drops on ceramics or glass and then raised by 28% (the median by which the solid metals' calculated surface energies exceed their liquids' measured surface tensions), and were 0.76 J/m² too high on average, most of all on nitrides, SiC and diamond, and their differences were worse than predicting none (1.04 against 0.54 J/m²). The dipole is unchecked. Where two metals' barriers were calculated to differ by 0.65 eV or more, the measured difference was typically a third of that, so a ranking of metals is the calculation's, and may not hold in real contacts. The 25 electron barriers that were calculated at 0.6 eV or less, with 1.5 eV or more for holes, were 0.5 eV too low on average. About a fifth of the library was added after this comparison: most of its magnets, ordered alloys and semimetals, every crystal of over 24 atoms, and those with Pr, Nd or a noble gas. Eleven electron barriers with those metals, seven of them Cr's, were then 0.77 eV off, or 0.43 without Cr on BN, which was 2.2 eV too low. Three more were stopped unfinished.", "properties": {"electron barrier": {"bar": "missed, with an error in a change of substrate of 0.63 eV, against a bar of 0.40 and 1.31 for predicting no change", "least_change_taken_as_resolved": "0.65 eV"}, "hole barrier": {"bar": "missed, with an error in a change of substrate of 0.80 eV, against a bar of 0.40 and 1.71 for predicting no change", "least_change_taken_as_resolved": "0.8 eV"}}, "failed": {"a barrier's change between two metals on one substrate": "an error of 0.44 eV, against a bar of 0.40 and 0.38 for predicting no change", "work of separation": "an error in a change of 1.04 J/m², against a bar of 0.45 and 0.54 for predicting no change"}}, "known_limit": "Against measurements of liquid metals on crystals with a gap, this method's works of separation did worse than predicting no change. They are those of ideal, clean faces, and can be many times the measured ones, above all on diamond, SiC and nitrides.", "warnings": ["Nothing tests how far the two crystals would react in time, or whether this interface could be grown. Other faces, endings or oxygen contents can give very different values."], "caution": "Some of these results are doubtful; see the notes after them.", "substrate": {"formula": "PtP2", "space_group": "Pa-3", "lattice_lengths_A": [5.713, 5.713, 5.713], "face": "(100)", "cells_in_the_ending": 1, "outer_planes_before_relaxing": "P₂, Pt₂ at 0.6 Å, P₂ at 1.3 Å, P₂ at 2.9 Å", "on_the_relaxed_bare_face": "each element's outermost atom lies at a depth of 0.0 Å for P and 0.7 Å for Pt", "hse06_gap_eV": 1.76, "r2scan_rvv10_gap_without_spin_orbit_coupling_eV": 1.41, "spin_orbit_coupling_included": true, "bare_ionisation_energy_eV": 6.14, "bare_electron_affinity_eV": 4.38}, "film": {"formula": "NbIr", "space_group": "P4/mmm", "lattice_lengths_A": [2.853, 2.853, 3.857], "face": "(110)", "cells_in_the_ending": 1, "outer_planes_before_relaxing": "NbIr, NbIr at 2.0 Å", "on_the_relaxed_bare_face": "each element's outermost atom lies at a depth of 0.0 Å for Nb and 0.1 Å for Ir", "note": "The lattice lengths are the unstrained crystal's, and the bare levels the strained film's.", "bare_work_function_eV": 4.69}, "fit": "2 cells of NbIr(110) on 1 of PtP₂(100), with [1-1-1] along [010], in 32.6 Å² and 72 atoms; the film is strained by +4.7% and +0.1% in the plane and −3.3% along its normal", "values": {"electron_barrier_eV": 1.0, "hole_barrier_eV": 0.76, "work_of_separation_J_per_m2": 4.19, "shortest_distance_across_A": 2.27, "interface_dipole_eV": -0.69}, "standard_errors": {}, "definitions": {"electron_barrier_eV": "The substrate's conduction edge less the Fermi level.", "hole_barrier_eV": "The Fermi level less the substrate's valence edge.", "work_of_separation_J_per_m2": "The energy to part the interface into two relaxed slabs, with the film still strained.", "shortest_distance_across_A": "The shortest distance between an atom of the substrate and one of the film.", "interface_dipole_eV": "How far joining raises the film's levels against the substrate's, from where a common vacuum level puts them."}, "search": ["the learned potential PET-MAD, with D3's dispersion, relaxed 32 placings, and has a work of separation of 4.53 J/m² for this one", "PtP₂ ends, before relaxing and in one cell of its face, in P₂, Pt₂ at 0.6 Å, P₂ at 1.3 Å, P₂ at 2.9 Å", "NbIr ends, before relaxing and in one cell of its face, in NbIr, NbIr at 2.0 Å", "NbIr's (110) is (100) on the fcc-like axes that are often used for it"], "other_endings": [], "bonding": "shortest distance across 2.27 Å (Ir–P, the film's atom first); contacts within 1.17 times their covalent radii and 0.7 Å of both atoms' shortest: Ir–P 6.1 per nm² at 2.27–2.28 Å, Nb–P 12.3 per nm² at 2.74–3.11 Å, Ir–Pt 6.1 per nm² at 2.80–2.83 Å, Nb–Pt 6.1 per nm² at 2.84–2.90 Å", "structure": {"cell_A": [[5.713, 0.0, 0.0], [0.0, 5.713, 0.0], [0.0, 0.0, 46.08]], "symbols": "P P Pt Pt P P P P Pt Pt P P P P Pt Pt P P P P Pt Pt P P P P Pt Pt P P P P Pt Pt P P P P Pt Pt P P P P Pt Pt P P Nb Ir Nb Ir Nb Ir Nb Ir Nb Ir Nb Ir Nb Ir Nb Ir Nb Ir Nb Ir Nb Ir Nb Ir", "substrate_atoms": 48, "positions_from_the_learned_potential_A": [[3.55, 3.59, 6.64], [5.02, 0.73, 6.63], [5.67, 2.86, 7.31], [2.9, 0.0, 7.32], [2.22, 2.24, 7.74], [0.63, 5.1, 7.74], [3.49, 5.07, 9.46], [5.08, 2.22, 9.46], [0.0, 5.71, 10.07], [2.85, 2.85, 10.07], [2.22, 0.64, 10.68], [0.64, 3.49, 10.68], [3.48, 3.48, 12.28], [5.08, 0.63, 12.28], [0.0, 2.86, 12.91], [2.86, 0.0, 12.91], [2.23, 2.23, 13.54], [0.63, 5.08, 13.54], [3.48, 5.08, 15.14], [5.08, 2.23, 15.14], [0.0, 0.0, 15.77], [2.86, 2.86, 15.77], [2.23, 0.63, 16.4], [0.63, 3.48, 16.4], [3.48, 3.48, 18.0], [5.08, 0.63, 18.0], [0.0, 2.86, 18.62], [2.86, 0.0, 18.62], [2.23, 2.23, 19.25], [0.63, 5.08, 19.25], [3.48, 5.08, 20.85], [5.08, 2.23, 20.85], [0.0, 0.0, 21.48], [2.86, 2.86, 21.48], [2.23, 0.63, 22.11], [0.63, 3.48, 22.11], [3.49, 3.49, 23.7], [5.08, 0.64, 23.7], [0.0, 2.86, 24.33], [2.86, 5.71, 24.33], [2.23, 2.23, 24.93], [0.63, 5.09, 24.93], [3.51, 5.09, 26.6], [5.07, 2.24, 26.62], [5.71, 0.03, 27.14], [2.86, 2.89, 27.14], [2.17, 0.68, 27.76], [0.69, 3.56, 27.78], [4.49, 3.42, 39.45], [1.36, 3.15, 39.37], [2.77, 4.56, 37.48], [2.82, 1.75, 37.48], [4.27, 3.21, 35.5], [1.4, 3.19, 35.5], [2.81, 4.59, 33.54], [2.82, 1.74, 33.53], [4.3, 3.21, 31.64], [1.43, 3.19, 31.5], [2.96, 4.47, 29.56], [2.8, 1.68, 29.69], [1.64, 0.56, 39.45], [4.22, 0.29, 39.37], [5.63, 1.7, 37.48], [5.67, 4.6, 37.48], [1.42, 0.35, 35.5], [4.26, 0.33, 35.5], [5.68, 1.78, 33.55], [5.69, 4.64, 33.54], [1.39, 0.33, 31.59], [4.25, 0.33, 31.55], [5.45, 1.6, 29.52], [5.7, 4.58, 29.7]], "relaxed_positions_A": [[3.55, 3.59, 6.64], [5.02, 0.73, 6.63], [5.67, 2.86, 7.31], [2.9, 0.0, 7.32], [2.22, 2.24, 7.74], [0.63, 5.1, 7.74], [3.49, 5.07, 9.46], [5.08, 2.22, 9.46], [0.0, 5.71, 10.07], [2.85, 2.85, 10.07], [2.22, 0.64, 10.68], [0.64, 3.49, 10.68], [3.48, 3.48, 12.28], [5.08, 0.63, 12.28], [0.0, 2.86, 12.91], [2.86, 0.0, 12.91], [2.23, 2.23, 13.54], [0.63, 5.08, 13.54], [3.48, 5.08, 15.14], [5.08, 2.23, 15.14], [0.0, 0.0, 15.77], [2.86, 2.86, 15.77], [2.23, 0.63, 16.4], [0.63, 3.48, 16.4], [3.48, 3.48, 18.0], [5.08, 0.63, 18.0], [0.0, 2.86, 18.62], [2.86, 0.0, 18.62], [2.23, 2.23, 19.25], [0.63, 5.08, 19.25], [3.48, 5.08, 20.85], [5.08, 2.23, 20.85], [0.0, 0.0, 21.48], [2.86, 2.86, 21.48], [2.23, 0.63, 22.11], [0.63, 3.48, 22.11], [3.49, 3.49, 23.71], [5.09, 0.64, 23.71], [0.01, 2.86, 24.33], [2.86, 5.72, 24.33], [2.24, 2.24, 24.95], [0.64, 5.09, 24.95], [3.51, 5.13, 26.61], [5.08, 2.27, 26.63], [5.72, 0.05, 27.17], [2.86, 2.92, 27.17], [2.19, 0.71, 27.79], [0.7, 3.58, 27.83], [4.47, 3.41, 39.48], [1.33, 3.14, 39.4], [2.75, 4.55, 37.52], [2.79, 1.74, 37.51], [4.25, 3.2, 35.53], [1.37, 3.18, 35.53], [2.76, 4.58, 33.58], [2.81, 1.75, 33.57], [4.27, 3.23, 31.65], [1.38, 3.19, 31.56], [2.93, 4.5, 29.6], [2.79, 1.71, 29.73], [1.61, 0.55, 39.48], [4.19, 0.28, 39.4], [5.6, 1.69, 37.52], [5.65, 4.59, 37.51], [1.39, 0.34, 35.53], [4.23, 0.32, 35.53], [5.66, 1.76, 33.58], [5.66, 4.62, 33.58], [1.38, 0.34, 31.62], [4.22, 0.33, 31.6], [5.41, 1.59, 29.54], [5.68, 4.61, 29.72]], "largest_force_eV_per_A": 0.019}, "notes_on_the_results": {"warnings": ["Alone, the slab of PtP₂ has states deep in its gap, as a face that isn't fully reconstructed does. Its bare levels, the dipole and the work may therefore be far from a real surface's, and so may the line-up where the crystals hardly bond."]}, "run_times": ["structure search with the learned potential PET-MAD and D3 (72 atoms): 139 s on 16 vCPUs (Intel Xeon).", "r²SCAN+rVV10 potentials and edges of a bulk crystal in our DFT code (12 atoms): 4 s on 16 vCPUs (AMD EPYC).", "HSE06 band edges of a bulk crystal in our DFT code (12 atoms): 7 s on 16 vCPUs (AMD EPYC).", "r²SCAN+rVV10 relaxation of a slab in our DFT code, 3 runs (24 to 72 atoms): 46 to 412 s each on 16 vCPUs (Intel Xeon).", "r²SCAN+rVV10 single point of a slab in our DFT code, 3 runs (24 to 72 atoms): 26 to 169 s each on 16 vCPUs (Intel Xeon)."]}